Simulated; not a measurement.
{"formula": "Ca3RuO6", "space_group": "P2_1/c", "property": "dielectric response", "method": {"name": "PBEsol+U (U = 3.5 eV on Ru) perturbation theory, at 0 K", "program": "dft", "known_error": "In our tests of PBEsol on magnetic insulators, nearly all with a U, the electronic permittivity was typically 17% above the measured one (17 crystals, whose mean errors ran from 5 to 40%), and the static one typically 15% off, mostly too high, and at worst by about 43% (19, many measured at room temperature), but no tested crystal had a moment on a 4d or 5d metal."}, "notes": ["HSE06, or a U, can also open a gap in a crystal that is really a metal, and an insulator's response then doesn't apply to it.", "The remaining notes are on the crystal's structure and ground state.", "Without a U, r²SCAN can turn an insulating oxide or halide with moments into a metal.", "r²SCAN can give a metal moments that are too large, or that the real one lacks, and can choose the wrong order."], "caution": "Some of these results are doubtful; see the notes after them.", "structure": {"cell": {"a": 5.511, "b": 5.788, "c": 9.641, "beta": 124.73}, "sites": [["Ca", "2a", 0, 0, 0], ["Ca", "4e", 0.2657, 0.0632, 0.7461], ["Ru", "2d", 0.5, 0, 0.5], ["O", "4e", 0.1592, 0.0478, 0.2749], ["O", "4e", 0.2735, 0.6791, 0.0555], ["O", "4e", 0.4009, 0.2242, 0.0688]], "relaxed_in": "r²SCAN", "starting_structure": "a guess, made by putting other elements into another crystal's structure, and relaxing or resizing it with learned potentials"}, "values": {"static_permittivity": null, "electronic_permittivity": null, "ionic_permittivity": null, "refractive_index": null, "principal_refractive_indices": null, "birefringence": null, "reflectance_below_the_gap": null, "electronic_polarisability_Å3_per_formula_unit": null, "static_permittivity_tensor": null, "electronic_permittivity_tensor": null, "born_charges_e": null, "infrared_active_frequencies_cm-1": null, "permittivity_that_each_adds": null, "other_optical_frequencies_cm-1": null, "highest_polar_longitudinal_frequency_cm-1": null}, "ground_state": {"method": "r²SCAN", "program": "dft", "energy_above_hull_meV_per_atom": 8, "magnetic_order": "ferromagnetic"}, "notes_on_the_results": {"notes": ["No permittivity is given. In r²SCAN the gap is under 0.3 eV, so the crystal was relaxed again in PBEsol+U, with a U of 3.5 eV on Ru. These results are for that crystal, and the structure that is given is the one from which it began. The new cell is 1.3% smaller. In PBEsol+U the crystal has no gap, so it screens a steady field completely.", "The crystal has no gap in r²SCAN, and a separate run found one of 0.95 eV in HSE06.", "The remaining notes are on the crystal's structure and ground state.", "The ground state leaves out spin–orbit coupling, which is strong on Ru, and can change or remove the moments, and with them the order and any gap."]}, "run_times": {"this_property": ["PBEsol+U single point, 12 runs (20 atoms, spin-polarised): from 12 s to 18 s (both of those: 24 k-points, light settings) on 4 vCPUs (AMD EPYC), summing to 3.3 min.", "PBEsol+U single point (20 atoms, 350 k-points, spin-polarised): 28 s on 16 vCPUs (AMD EPYC).", "PBEsol+U search for the lowest filling of the orbitals, 2 runs (20 atoms, 12 k-points, spin-polarised, light settings): 12 to 83 s each on 4 vCPUs (AMD EPYC).", "PBEsol+U relaxation (20 atoms, 150 k-points, spin-polarised, 6 steps): 38 s on 16 vCPUs (AMD EPYC).", "PBEsol+U single point with band energies, 4 runs (20 atoms, 350 k-points, spin-polarised): from 23 s (bands at 17 k-points) to 47 s (bands at 261 k-points) on 16 vCPUs (AMD EPYC), summing to 2.3 min.", "Together these used 73 vCPU-minutes."]}}